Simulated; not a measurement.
{"series": "Domain walls in CuI, on its own relaxed lattice", "what_changes": "the wall", "about": "These values are gathered from the members' own records, and the series may have further members that aren't given here. A pair of members is compared in the methods that have both. The methods disagree on it if two put it in opposite orders, each by more than any stated margin, and it's otherwise too close to tell if one is within that margin. Signs are counted likewise. A percentage is null where the mean size is within the margin. Agreement between methods doesn't show that they're right.", "quantities": [{"quantity": "the wall's energy, in mJ/m²", "methods_and_checks": ["Plane-wave PAW DFT at 0 K in the DFT code. r²SCAN+rVV10, r²SCAN and PBEsol each have their own structures, and the LDA and HSE06 are single points on the first's, scaled to their own lattices. No directly measured wall energy was found to check these against."], "members": [{"member": "180° wall on (10-10), the zigzag inversion boundary IDB*", "note": "The values are those of the plain join, though the search found a lower structure in at least one functional.", "r²SCAN+rVV10": 29.8, "r²SCAN": 36.1, "PBEsol": 34.2, "LDA": 39.1, "HSE06": 72.4}, {"member": "180° wall on (11-20), the armchair inversion boundary", "note": "The values are those of the plain join, though the search found a lower structure in at least one functional.", "r²SCAN+rVV10": 26.9, "r²SCAN": 33.8, "PBEsol": 31.2, "LDA": 36.6, "HSE06": 77.4}, {"member": "180° wall on (21-30), an IDB* with a kink every 2½ cells, whose step moves those kinks", "note": "The values are those of the plain join, though the search found a lower structure in at least one functional.", "r²SCAN+rVV10": 28.4, "r²SCAN": 35.3, "PBEsol": 32.8, "LDA": 38.4, "HSE06": 77.5}, {"member": "180° wall on (31-40), an IDB* with a kink every 3½ cells, whose step moves those kinks", "note": "The values are those of the plain join, though the search found a lower structure in at least one functional.", "r²SCAN+rVV10": 29.1, "r²SCAN": 35.9, "PBEsol": 33.5, "LDA": 39.0, "HSE06": 76.7}], "agreement": {"margin": 2.0, "all methods": {"on_each_member's_sign": {"agree": 4, "disagree": 0}, "on_each_pair's_order": {"agree": 0, "disagree": 1, "too_close_to_tell": 5}}, "r²SCAN against r²SCAN+rVV10": {"on_each_member's_sign": {"agree": 4, "disagree": 0}, "on_each_pair's_order": {"agree": 2, "disagree": 0, "too_close_to_tell": 4}, "mean_difference": 6.72, "mean_absolute_difference_as_percent_of_the_mean_size": 23.6, "mean_absolute_difference_in_changes_between_members_as_percent_of_their_mean_size": null}, "PBEsol against r²SCAN+rVV10": {"on_each_member's_sign": {"agree": 4, "disagree": 0}, "on_each_pair's_order": {"agree": 2, "disagree": 0, "too_close_to_tell": 4}, "mean_difference": 4.38, "mean_absolute_difference_as_percent_of_the_mean_size": 15.3, "mean_absolute_difference_in_changes_between_members_as_percent_of_their_mean_size": null}, "LDA against r²SCAN+rVV10": {"on_each_member's_sign": {"agree": 4, "disagree": 0}, "on_each_pair's_order": {"agree": 2, "disagree": 0, "too_close_to_tell": 4}, "mean_difference": 9.73, "mean_absolute_difference_as_percent_of_the_mean_size": 34.1, "mean_absolute_difference_in_changes_between_members_as_percent_of_their_mean_size": null}, "HSE06 against r²SCAN+rVV10": {"on_each_member's_sign": {"agree": 4, "disagree": 0}, "on_each_pair's_order": {"agree": 0, "disagree": 1, "too_close_to_tell": 5}, "mean_difference": 47.5, "mean_absolute_difference_as_percent_of_the_mean_size": 166.2, "mean_absolute_difference_in_changes_between_members_as_percent_of_their_mean_size": null}}}, {"quantity": "the barrier to one step of the whole wall, in mJ/m²", "methods_and_checks": ["Plane-wave PAW DFT at 0 K in the DFT code. r²SCAN+rVV10, r²SCAN and PBEsol each have their own structures, and the LDA and HSE06 are single points on the first's, scaled to their own lattices. These barriers are for a periodic cell, and none has been checked against a measurement. In AlN eight defects' effects on one changed by 100% of their mean size, on average, in a cell of twice the area."], "members": [{"member": "180° wall on (10-10), the zigzag inversion boundary IDB*", "note": "The values are those of the plain join, though the search found a lower structure in at least one functional. In r²SCAN+rVV10: The band passes a form that lies at least 44 meV below both its ends (17% of its height), which the values leave out. In PBEsol: The band passes a form that lies at least 46 meV below both its ends (17% of its height), which the values leave out. A barrier is its band's top over that join, and the images can step over a well. ", "r²SCAN+rVV10": 115.8, "r²SCAN": 104.9, "PBEsol": 125.2, "LDA": 155.8, "HSE06": 95.1}, {"member": "180° wall on (11-20), the armchair inversion boundary", "note": "The values are those of the plain join, though the search found a lower structure in at least one functional. In r²SCAN+rVV10: The band passes a form that lies at least 26 meV below both its ends (9% of its height), which the values leave out. In PBEsol: The band passes a form that lies at least 32 meV below both its ends (10% of its height), which the values leave out. A barrier is its band's top over that join, and the images can step over a well. ", "r²SCAN+rVV10": 82.0, "r²SCAN": 71.1, "PBEsol": 88.7, "LDA": 105.4, "HSE06": 44.2}, {"member": "180° wall on (21-30), an IDB* with a kink every 2½ cells, whose step moves those kinks", "note": "The values are those of the plain join, though the search found a lower structure in at least one functional. In r²SCAN+rVV10: The band passes a form that lies at least 44 meV below both its ends (15% of its height), which the values leave out. A barrier is its band's top over that join, and the images can step over a well. ", "r²SCAN+rVV10": 51.3, "r²SCAN": 44.2, "PBEsol": 55.5, "LDA": 66.2, "HSE06": 26.5}, {"member": "180° wall on (31-40), an IDB* with a kink every 3½ cells, whose step moves those kinks", "note": "The values are those of the plain join, though the search found a lower structure in at least one functional. In r²SCAN+rVV10: The band passes a form that lies at least 48 meV below both its ends (16% of its height), which the values leave out. In PBEsol: The band passes a form that lies at least 48 meV below both its ends (15% of its height), which the values leave out. A barrier is its band's top over that join, and the images can step over a well. ", "r²SCAN+rVV10": 37.2, "r²SCAN": 32.2, "PBEsol": 40.4, "LDA": 48.1, "HSE06": 20.0}], "agreement": {"margin": 2.0, "all methods": {"on_each_member's_sign": {"agree": 4, "disagree": 0}, "on_each_pair's_order": {"agree": 6, "disagree": 0}}, "r²SCAN against r²SCAN+rVV10": {"on_each_member's_sign": {"agree": 4, "disagree": 0}, "on_each_pair's_order": {"agree": 6, "disagree": 0}, "mean_difference": -8.47, "mean_absolute_difference_as_percent_of_the_mean_size": 11.8, "mean_absolute_difference_in_changes_between_members_as_percent_of_their_mean_size": 8.1}, "PBEsol against r²SCAN+rVV10": {"on_each_member's_sign": {"agree": 4, "disagree": 0}, "on_each_pair's_order": {"agree": 6, "disagree": 0}, "mean_difference": 5.88, "mean_absolute_difference_as_percent_of_the_mean_size": 8.2, "mean_absolute_difference_in_changes_between_members_as_percent_of_their_mean_size": 7.9}, "LDA against r²SCAN+rVV10": {"on_each_member's_sign": {"agree": 4, "disagree": 0}, "on_each_pair's_order": {"agree": 6, "disagree": 0}, "mean_difference": 22.3, "mean_absolute_difference_as_percent_of_the_mean_size": 31.2, "mean_absolute_difference_in_changes_between_members_as_percent_of_their_mean_size": 35.9}, "HSE06 against r²SCAN+rVV10": {"on_each_member's_sign": {"agree": 4, "disagree": 0}, "on_each_pair's_order": {"agree": 6, "disagree": 0}, "mean_difference": -25.1, "mean_absolute_difference_as_percent_of_the_mean_size": 35.1, "mean_absolute_difference_in_changes_between_members_as_percent_of_their_mean_size": 24.7}}}]}